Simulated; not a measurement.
{"series": "Adsorption of the monoaminosilanes on bare wurtzite ZnO(10-10)", "what_changes": "the amino group", "about": "These values are gathered from the members' own records, and the series may have further members that aren't given here. A pair of members is compared in the methods that have both. The methods disagree on it if two put it in opposite orders, each by more than any stated margin, and it's otherwise too close to tell if one is within that margin. Signs are counted likewise. A percentage is null where the mean size is within the margin. Agreement between methods doesn't show that they're right.", "quantities": [{"quantity": "adsorption energy, in eV", "methods_and_checks": ["Plane-wave PAW DFT, with one adsorbate in a periodic slab's cell. A learned potential proposed the poses, r²SCAN+rVV10 relaxed the best, and the other functionals took its lowest structure, which they relaxed again on metals and left as it was elsewhere, so another form may be lower in them. Each value is for the lowest structure found in which the adsorbate stays whole, counted from the clean slab and the free adsorbate, and is negative for binding. A member that reacted in every start, or in effect in its lowest structure, is missing. Reactions weren't searched for and no barrier was calculated, so a member with no remark on a lower product may be only metastable too. Members can also differ in their cell, as each one's coverage shows, and unlike surfaces in their slab's thickness and in how fully they're ended."], "members": [{"member": "SiH3(NMe2)", "note": "0.7 per nm²; N bonded to the surface's Zn at 2.08 Å; the search also met a lower product of a reaction, at -2.73 eV in r²SCAN+rVV10; its class is unchecked against measurements", "r²SCAN+rVV10": -1.51, "rev-vdW-DF2": -1.31, "RPBE-D3": -1.45, "HSE06-D3": -1.48, "ωB97M-V": -1.51}, {"member": "SiH3(NiPr2)", "note": "0.7 per nm²; N bonded to the surface's Zn at 2.20 Å; the search also met a lower product of a reaction, at -2.58 eV in r²SCAN+rVV10; its class is unchecked against measurements", "r²SCAN+rVV10": -1.49, "rev-vdW-DF2": -1.18, "RPBE-D3": -1.47, "HSE06-D3": -1.45, "ωB97M-V": -1.48}, {"member": "SiH3(NSi2H6)", "note": "0.7 per nm²; H partly bonded to the surface's Zn at 1.95 Å; the search also met a lower product of a reaction, at -3.57 eV in r²SCAN+rVV10; its class is unchecked against measurements", "r²SCAN+rVV10": -1.32, "rev-vdW-DF2": -1.06, "RPBE-D3": -1.34, "HSE06-D3": -1.41, "ωB97M-V": -1.23}], "agreement": {"margin": 0.05, "all methods": {"on_each_member's_sign": {"agree": 3, "disagree": 0}, "on_each_pair's_order": {"agree": 1, "disagree": 0, "too_close_to_tell": 2}}, "rev-vdW-DF2 against r²SCAN+rVV10": {"on_each_member's_sign": {"agree": 3, "disagree": 0}, "on_each_pair's_order": {"agree": 2, "disagree": 0, "too_close_to_tell": 1}, "mean_difference": 0.257, "mean_absolute_difference_as_percent_of_the_mean_size": 17.8, "mean_absolute_difference_in_changes_between_members_as_percent_of_their_mean_size": 57.9}, "RPBE-D3 against r²SCAN+rVV10": {"on_each_member's_sign": {"agree": 3, "disagree": 0}, "on_each_pair's_order": {"agree": 2, "disagree": 0, "too_close_to_tell": 1}, "mean_difference": 0.02, "mean_absolute_difference_as_percent_of_the_mean_size": 2.3, "mean_absolute_difference_in_changes_between_members_as_percent_of_their_mean_size": 42.1}, "HSE06-D3 against r²SCAN+rVV10": {"on_each_member's_sign": {"agree": 3, "disagree": 0}, "on_each_pair's_order": {"agree": 1, "disagree": 0, "too_close_to_tell": 2}, "mean_difference": -0.00667, "mean_absolute_difference_as_percent_of_the_mean_size": 3.7, "mean_absolute_difference_in_changes_between_members_as_percent_of_their_mean_size": 68.4}, "ωB97M-V against r²SCAN+rVV10": {"on_each_member's_sign": {"agree": 3, "disagree": 0}, "on_each_pair's_order": {"agree": 2, "disagree": 0, "too_close_to_tell": 1}, "mean_difference": 0.0333, "mean_absolute_difference_as_percent_of_the_mean_size": 2.3, "mean_absolute_difference_in_changes_between_members_as_percent_of_their_mean_size": 47.4}}}]}